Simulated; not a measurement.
{"formula": "Mo4MnSiB2", "space_group": "I4/mcm", "property": "magnetic ground state among collinear orders", "method": {"name": "r²SCAN", "program": "dft", "known_error": "On metals of V to Ni other than oxides and halides in our tests, it told rightly whether a magnet has a net moment or is an antiferromagnet in 82 of 96, made strong magnets' net moments 14% too large on average, and gave moments to 13 of 22 that have no magnetic order. Its competing phases and elements may have used any of our builds. Put on one zero, their energies agreed within 0.13 meV per atom in nine of ten, but about one magnetic run in fifty ended in another state."}, "notes": ["The moments are spins alone, and a site's is that within a sphere whose radius is about 0.4 of its atom's shortest bond.", "Plain r²SCAN's moments in the antiferromagnetic metals that we tested were about right where the measured ones are large, but 1 to 2 μB too high where those are about 2 μB or less. Plain r²SCAN also gives moments, small or large, to many metals that have no magnetic order."], "caution": "Some of these results are doubtful; see the notes after them.", "structure": {"cell": {"a": 5.914, "c": 11.082}, "sites": [["Mo", "16l", 0.1688, 0.6688, 0.1364], ["Mn", "4c", 0, 0, 0], ["Si", "4a", 0, 0, 0.25], ["B", "8h", 0.3805, 0.8805, 0]], "relaxed_in": "r²SCAN", "starting_structure": "a guess, made by putting other elements into another crystal's structure, and relaxing or resizing it with learned potentials"}, "values": {"magnetic_order": "antiferromagnetic", "kind_of_order_is_decided_in_this_method": true, "net_moment_μB_per_formula_unit": 0.0, "site_moments_μB": {"Mo": [0.08, -0.08, 0.0], "Mn": [2.62, -2.62]}, "list_of_orders": [{"order": "the ground state's order (spins opposed in half of the Mn–Mn pairs at 4.18 Å and all at 5.54 Å)", "energy_meV_per_magnetic_atom": -30}, {"order": "spins opposed in all of the Mn–Mn pairs at 4.18 Å and all at 5.54 Å", "energy_meV_per_magnetic_atom": -29}, {"order": "spins opposed in half of the Mn–Mn pairs at 4.18 Å and half at 5.54 Å", "energy_meV_per_magnetic_atom": -23}, {"order": "spins opposed in half of the Mn–Mn pairs at 4.18 Å and none at 5.54 Å", "energy_meV_per_magnetic_atom": -7.6}, {"order": "parallel spins", "energy_meV_per_magnetic_atom": 0}]}, "ground_state": {"method": "r²SCAN", "program": "dft", "energy_above_hull_meV_per_atom": 0}, "notes_on_the_results": {"notes": ["By their coarse meshes of k-points, the list's energies can be several meV off.", "Spins are opposed in half of the Mn–Mn pairs at 4.18 Å and in all at 5.54 Å.", "This is the lowest state found from 13 collinear starts. The list's distances and energies, per Mn, are from rougher runs with fewer k-points, on the structure relaxed from parallel spins. With the two compared states relaxed and with the full k-points, this state lies 27 meV per Mn below parallel spins. The list leaves out further states, from −6.3 up.", "By our own fit to the orders' energies, the couplings compete. So a non-collinear order, which this search leaves out, is likely to be lower."]}}